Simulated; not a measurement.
{"formula": "Fr2U3S8", "space_group": "C2/m", "property": "Bader charges", "method": {"name": "r²SCAN+rVV10, with Bader's analysis of the density", "program": "our DFT code", "known_error": "In our tests on over 100 crystals, our DFT code's and VASP's mean charges of an element differed by 0.01 e in the median, and by about 0.3 e at most, in perchlorates, where our DFT code's match a calculation with all the electrons."}, "notes": ["Sites are numbered by element in the order of the structure's list, and are given only where an element's atoms differ by 0.05 e or more.", "A Bader charge is not an oxidation state: in a salt it's usually smaller, and in an alloy it also counts how the atoms share the space.", "Our own script averages the atoms' charges, and gives any maximum of the density on a bond between two like atoms of a non-metal or metalloid to those atoms.", "The values leave out spin–orbit coupling.", "The remaining notes are on the crystal's structure and ground state.", "Nearly all the compounds of Fr from which the hull is built are copies of like elements' compounds, so a missing competing phase is likelier than usual.", "A partly filled 5f shell has several states in r²SCAN, and a calculation can end in one that is up to 0.1 eV per atom above the lowest, with another gap and another ranking of the magnetic orders.", "The ground state's moments on uranium are the spins alone, without the orbital moments that spin–orbit coupling brings. The real moments on uranium, and their order, may be quite different, or they may vanish.", "r²SCAN puts the filled 5f levels of uranium too high and the empty ones too low, so the real gap may be much wider than r²SCAN's.", "The ground state's two gaps alone don't show whether spin–orbit coupling has inverted the bands.", "r²SCAN+rVV10 can choose the wrong magnetic order, or give one to a crystal that really has none."], "values": {"mean_charges_e": {"Fr": 0.86, "U": 2.17, "S": -1.03}, "charges_of_unlike_sites_e": {"S1": -1.07, "S2": -1.02, "S3": -1.01}, "mean_basin_volumes_Å3": {"Fr": 44.2, "U": 19.1, "S": 34.2}}, "structure": {"cell": {"a": 16.786, "b": 8.115, "c": 6.949, "beta": 107.43}, "sites": [["Fr", "4i", 0.2678, 0, 0.8325], ["U", "2a", 0, 0, 0], ["U", "4h", 0, 0.2587, 0.5], ["S", "4i", 0.0869, 0, 0.3932], ["S", "4i", 0.4031, 0, 0.5329], ["S", "8j", 0.0854, 0.2237, 0.883]], "relaxed_in": "r²SCAN+rVV10", "starting_structure": "a guess, made by putting other elements into another crystal's structure, with its cell estimated from like compounds, by learned potentials and a fit to DFT's volumes"}, "ground_state": {"method": "r²SCAN+rVV10", "program": "our DFT code", "energy_above_hull_meV_per_atom": 31, "magnetic_order": "antiferromagnetic"}, "notes_on_the_results": {"notes": ["The basins leave out 7% of the cell, where the density is under 0.001 electrons per bohr³."]}, "run_times": {"this_property": ["Our DFT code, r²SCAN+rVV10 single point with Bader charges (26 atoms, 48 k-points, spin-polarised): 12 min on 16 vCPUs (Intel Xeon)."]}}